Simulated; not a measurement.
{"material": "F-43m AlAs(110) on P6₃/mmc K₃P(10-10)", "family": "junctions of semiconductors and insulators", "design": {"substrate": "K3P", "film": "AlAs", "fit": 1}, "method": "One abrupt interface between two stoichiometric slabs in vacuum, at 0 K, with the film strained to the substrate. Indices are on the axes of each space group's standard setting. Each crystal was relaxed beforehand in r²SCAN+rVV10 in VASP. The learned potential PET-MAD ranked its faces and endings, and with D3 chose the arrangement, and but for magnetic metals and some other magnets set the film's thinning and inner displacements and each slab's far face, which DFT holds as they are. r²SCAN+rVV10 in our DFT code (PAW, 480 eV, dipole correction) relaxed up to 6 Å on each side of the interface, and the same atoms of each slab alone, for up to three pairs of endings. The values are those of the pair with the highest work of separation less the cost of its two cuts, which is the potential's less what the bare slabs gain in DFT. Band edges are those of the unstrained bulk crystals in HSE06, plus any spin–orbit shift from r²SCAN in VASP, lined up by the atoms' potentials in each slab's middle, and followed to the interface along any field there.", "check_against_measurements": {"summary": "The valence offsets were compared with published measurements on 103 pairs, whatever face was measured, and the conduction offsets on 40, many of them derived from measured gaps. They were 0.91 and 0.93 eV off (root mean square). Half of the valence offsets were within 0.38 eV, but 19 missed by over 1 eV, and the worst by 3.9 eV. Sorted afterwards, those with a face that is said to be made neutral by a partly filled plane, or with a warning of a field, did no better than predicting no change, and those with a gap of over 6 eV were about 1.2 eV off. The work and the dipole are unchecked. About a fifth of the library was added after this comparison: most of its magnets, ordered alloys and semimetals, every crystal of over 24 atoms, and those with Pr, Nd or a noble gas.", "properties": {"valence offset": {"bar": "missed, with a mean error in a change of 0.92 eV, against a bar of 0.35 and 1.76 for predicting no change", "least_change_taken_as_resolved": "0.95 eV"}, "conduction offset": {"bar": "missed, with a mean error in a change of 0.70 eV, against a bar of 0.35 and 1.42 for predicting no change", "least_change_taken_as_resolved": "0.95 eV"}}}, "known_limit": "Our DFT code often warns that a k-mesh, which is shifted off Γ, lacks the crystal's symmetry. For 107 bulk crystals with that warning, the HSE06 gaps were within 0.1 eV of VASP's. Its effect on the slabs is untested.", "warnings": ["Nothing tests how far the two crystals would react in time, or whether this interface could be grown. Other faces, endings or oxygen contents can give very different values."], "caution": "Some of these results are doubtful; see the notes after them.", "substrate": {"formula": "K3P", "space_group": "P6_3/mmc", "lattice_lengths_A": [5.642, 5.642, 9.967], "face": "(10-10)", "cells_in_the_ending": 1, "outer_planes_before_relaxing": "K, K₂P at 1.6 Å (the cut goes through a plane of K₂, and leaves it partly filled, with K)", "on_the_relaxed_bare_face": "each element's outermost atom lies at a depth of 0.0 Å for K and 1.8 Å for P", "hse06_gap_eV": 0.87, "r2scan_rvv10_gap_without_spin_orbit_coupling_eV": 0.59, "spin_orbit_coupling_included": false, "bare_ionisation_energy_eV": 2.45, "bare_electron_affinity_eV": 1.57}, "film": {"formula": "AlAs", "space_group": "F-43m", "lattice_lengths_A": [5.667, 5.667, 5.667], "face": "(110)", "cells_in_the_ending": 1, "outer_planes_before_relaxing": "AlAs, AlAs at 2.0 Å", "on_the_relaxed_bare_face": "each element's outermost atom lies at a depth of 0.0 Å for As and 0.7 Å for Al", "note": "The lattice lengths are the unstrained crystal's, and the bare levels the strained film's.", "hse06_gap_eV": 1.98, "r2scan_rvv10_gap_without_spin_orbit_coupling_eV": 1.76, "spin_orbit_coupling_included": true, "bare_ionisation_energy_eV": 5.71, "bare_electron_affinity_eV": 3.73}, "fit": "5 cells of AlAs(110) on 2 of K₃P(10-10), with [001] along [1-210], in 112.5 Å² and 170 atoms; the film is strained by −0.4% and −0.5% in the plane and +0.3% along its normal", "values": {"valence_offset_eV": -0.81, "conduction_offset_eV": 0.3, "work_of_separation_J_per_m2": 0.48, "shortest_distance_across_A": 2.46, "interface_dipole_eV": 2.46, "alignment": "straddling (type I), with the lower conduction edge in K₃P and the higher valence edge in K₃P"}, "standard_errors": {}, "definitions": {"valence_offset_eV": "The film's valence edge less the substrate's.", "conduction_offset_eV": "The film's conduction edge less the substrate's.", "work_of_separation_J_per_m2": "The energy to part the interface into two relaxed slabs, with the film still strained.", "shortest_distance_across_A": "The shortest distance between an atom of the substrate and one of the film.", "interface_dipole_eV": "How far joining raises the film's levels against the substrate's, from where a common vacuum level puts them."}, "search": ["the learned potential PET-MAD, with D3's dispersion, relaxed 32 placings, and has a work of separation of 0.51 J/m² for this one", "K₃P ends, before relaxing and in one cell of its face, in K, K₂P at 1.6 Å (the cut goes through a plane of K₂, and leaves it partly filled, with K)", "AlAs ends, before relaxing and in one cell of its face, in AlAs, AlAs at 2.0 Å"], "other_endings": [], "bonding": "shortest distance across 2.46 Å (Al–P, the film's atom first); contacts within 1.17 times their covalent radii and 0.7 Å of both atoms' shortest: Al–P 0.9 per nm² at 2.46 Å, Al–K 2.7 per nm² at 3.05–3.63 Å, As–K 7.1 per nm² at 3.08–3.41 Å", "structure": {"cell_A": [[5.642, 0.0, 0.0], [0.0, 19.934, 0.0], [0.0, 0.0, 57.6]], "symbols": "K K K P K K P K K K K P K K P K K K K P K K P K K K K P K K P K K K K P K K P K K K K P K K P K K K K P K K P K K K K P K K P K K K K P K K P K K K K P K K P K Al As Al As Al As Al As Al As Al As Al As Al As Al As Al As Al As Al As Al As Al As Al As Al As Al As Al As Al As Al As Al As Al As Al As Al As Al As Al As Al As Al As Al As Al As Al As Al As Al As Al As Al As Al As Al As Al As Al As Al As Al As Al As Al As Al As Al As", "substrate_atoms": 80, "positions_from_the_learned_potential_A": [[2.83, 7.48, 7.23], [5.64, 4.24, 8.75], [5.64, 0.74, 8.76], [5.63, 7.47, 9.0], [2.81, 5.77, 10.55], [2.82, 9.18, 10.56], [2.82, 2.49, 10.38], [0.0, 7.47, 12.21], [5.64, 2.49, 12.05], [2.82, 4.18, 13.78], [2.82, 0.81, 13.78], [2.82, 7.48, 13.78], [0.0, 5.79, 15.41], [0.0, 9.16, 15.41], [0.0, 2.49, 15.41], [2.82, 7.48, 17.04], [2.82, 2.49, 17.04], [5.64, 4.18, 18.67], [5.64, 0.81, 18.67], [5.64, 7.48, 18.67], [2.82, 5.79, 20.3], [2.82, 9.16, 20.3], [2.82, 2.49, 20.3], [5.64, 7.48, 21.93], [5.64, 2.49, 21.93], [2.82, 4.18, 23.56], [2.82, 0.81, 23.56], [2.82, 7.48, 23.56], [0.0, 5.79, 25.18], [0.0, 9.16, 25.18], [0.0, 2.49, 25.18], [2.84, 7.51, 27.03], [2.73, 2.47, 26.76], [5.41, 4.18, 28.47], [5.43, 0.72, 28.5], [0.02, 7.43, 28.5], [2.31, 5.65, 30.51], [3.13, 9.24, 30.61], [2.61, 2.44, 29.86], [5.41, 2.47, 31.8], [2.83, 17.45, 7.23], [5.64, 14.21, 8.75], [5.64, 10.7, 8.76], [5.63, 17.44, 9.0], [2.81, 15.74, 10.55], [2.82, 19.14, 10.56], [2.82, 12.46, 10.38], [0.0, 17.43, 12.21], [5.64, 12.46, 12.05], [2.82, 14.14, 13.78], [2.82, 10.78, 13.78], [2.82, 17.44, 13.78], [0.0, 15.76, 15.41], [0.0, 19.13, 15.41], [0.0, 12.46, 15.41], [2.82, 17.44, 17.04], [2.82, 12.46, 17.04], [5.64, 14.14, 18.67], [5.64, 10.78, 18.67], [5.64, 17.44, 18.67], [2.82, 15.76, 20.3], [2.82, 19.13, 20.3], [2.82, 12.46, 20.3], [5.64, 17.44, 21.93], [5.64, 12.46, 21.93], [2.82, 14.14, 23.56], [2.82, 10.78, 23.56], [2.82, 17.44, 23.56], [0.0, 15.76, 25.18], [0.0, 19.13, 25.18], [0.0, 12.46, 25.18], [2.84, 17.39, 27.01], [2.91, 12.41, 26.79], [0.2, 14.14, 28.5], [0.17, 10.69, 28.58], [0.02, 17.39, 28.47], [3.17, 15.59, 30.53], [2.34, 19.18, 30.48], [3.14, 12.41, 29.9], [0.54, 12.47, 31.9], [3.56, 8.53, 49.68], [2.4, 10.52, 50.37], [1.18, 10.52, 48.24], [5.4, 8.52, 48.12], [3.97, 8.53, 46.11], [2.55, 10.52, 46.16], [1.17, 10.52, 44.13], [5.4, 8.53, 44.13], [3.99, 8.53, 42.12], [2.57, 10.52, 42.12], [1.17, 10.52, 40.11], [5.4, 8.53, 40.11], [3.97, 8.53, 38.15], [2.56, 10.53, 38.07], [1.19, 10.51, 36.03], [5.41, 8.52, 36.14], [3.58, 8.52, 34.63], [2.43, 10.49, 33.87], [3.56, 12.52, 49.68], [2.4, 14.51, 50.37], [1.18, 14.51, 48.24], [5.4, 12.51, 48.12], [3.97, 12.52, 46.11], [2.55, 14.51, 46.16], [1.17, 14.51, 44.13], [5.4, 12.51, 44.13], [3.99, 12.51, 42.12], [2.57, 14.51, 42.12], [1.17, 14.51, 40.11], [5.4, 12.51, 40.11], [3.99, 12.52, 38.14], [2.56, 14.5, 38.06], [1.18, 14.52, 36.03], [5.41, 12.51, 36.08], [3.53, 12.52, 34.6], [2.42, 14.53, 33.86], [3.56, 16.5, 49.68], [2.4, 18.49, 50.37], [1.18, 18.49, 48.24], [5.4, 16.5, 48.12], [3.97, 16.5, 46.11], [2.55, 18.5, 46.16], [1.17, 18.49, 44.13], [5.4, 16.5, 44.13], [3.99, 16.5, 42.12], [2.57, 18.49, 42.12], [1.17, 18.49, 40.11], [5.4, 16.5, 40.11], [3.97, 16.5, 38.15], [2.56, 18.5, 38.05], [1.17, 18.49, 36.02], [5.4, 16.5, 36.14], [3.57, 16.52, 34.62], [2.42, 18.49, 33.85], [3.56, 0.55, 49.68], [2.4, 2.55, 50.37], [1.18, 2.54, 48.24], [5.4, 0.55, 48.12], [3.97, 0.56, 46.11], [2.55, 2.55, 46.16], [1.17, 2.55, 44.13], [5.4, 0.55, 44.13], [3.99, 0.55, 42.12], [2.57, 2.55, 42.12], [1.17, 2.55, 40.11], [5.4, 0.55, 40.11], [3.99, 0.56, 38.14], [2.57, 2.55, 38.08], [1.23, 2.55, 36.04], [5.42, 0.57, 36.11], [3.54, 0.55, 34.64], [2.44, 2.55, 33.85], [3.56, 4.54, 49.68], [2.4, 6.53, 50.37], [1.18, 6.53, 48.24], [5.4, 4.54, 48.12], [3.97, 4.54, 46.11], [2.55, 6.54, 46.16], [1.17, 6.53, 44.13], [5.4, 4.54, 44.13], [3.99, 4.54, 42.12], [2.57, 6.53, 42.12], [1.17, 6.53, 40.11], [5.4, 4.54, 40.11], [3.99, 4.55, 38.14], [2.55, 6.53, 38.05], [1.17, 6.53, 36.02], [5.42, 4.53, 36.11], [3.54, 4.54, 34.63], [2.43, 6.54, 33.85]], "relaxed_positions_A": [[2.83, 7.48, 7.23], [5.64, 4.24, 8.75], [5.64, 0.74, 8.76], [5.63, 7.47, 9.0], [2.81, 5.77, 10.55], [2.82, 9.18, 10.56], [2.82, 2.49, 10.38], [0.0, 7.47, 12.21], [5.64, 2.49, 12.05], [2.82, 4.18, 13.78], [2.82, 0.81, 13.78], [2.82, 7.48, 13.78], [0.0, 5.79, 15.41], [0.0, 9.16, 15.41], [0.0, 2.49, 15.41], [2.82, 7.48, 17.04], [2.82, 2.49, 17.04], [5.64, 4.18, 18.67], [5.64, 0.81, 18.67], [5.64, 7.48, 18.67], [2.82, 5.79, 20.3], [2.82, 9.16, 20.3], [2.82, 2.49, 20.3], [5.64, 7.48, 21.93], [5.64, 2.49, 21.93], [2.82, 4.18, 23.56], [2.82, 0.81, 23.56], [2.82, 7.48, 23.56], [0.0, 5.79, 25.18], [0.0, 9.16, 25.18], [0.0, 2.49, 25.18], [2.78, 7.45, 26.97], [2.72, 2.5, 26.71], [5.37, 4.19, 28.43], [5.37, 0.79, 28.41], [-0.07, 7.46, 28.45], [2.22, 5.71, 30.41], [3.71, 9.01, 30.91], [2.52, 2.48, 29.79], [5.31, 2.43, 31.75], [2.83, 17.45, 7.23], [5.64, 14.21, 8.75], [5.64, 10.7, 8.76], [5.63, 17.44, 9.0], [2.81, 15.74, 10.55], [2.82, 19.14, 10.56], [2.82, 12.46, 10.38], [0.0, 17.43, 12.21], [5.64, 12.46, 12.05], [2.82, 14.14, 13.78], [2.82, 10.78, 13.78], [2.82, 17.44, 13.78], [0.0, 15.76, 15.41], [0.0, 19.13, 15.41], [0.0, 12.46, 15.41], [2.82, 17.44, 17.04], [2.82, 12.46, 17.04], [5.64, 14.14, 18.67], [5.64, 10.78, 18.67], [5.64, 17.44, 18.67], [2.82, 15.76, 20.3], [2.82, 19.13, 20.3], [2.82, 12.46, 20.3], [5.64, 17.44, 21.93], [5.64, 12.46, 21.93], [2.82, 14.14, 23.56], [2.82, 10.78, 23.56], [2.82, 17.44, 23.56], [0.0, 15.76, 25.18], [0.0, 19.13, 25.18], [0.0, 12.46, 25.18], [2.78, 17.45, 26.95], [3.0, 12.43, 26.96], [0.28, 14.33, 28.66], [0.3, 10.57, 28.73], [-0.07, 17.46, 28.44], [3.72, 15.91, 30.88], [2.24, 19.17, 30.36], [3.89, 12.47, 30.82], [0.99, 12.52, 31.87], [3.52, 8.52, 49.41], [2.36, 10.51, 50.1], [1.15, 10.51, 47.97], [5.37, 8.52, 47.85], [3.94, 8.52, 45.84], [2.51, 10.52, 45.89], [1.14, 10.52, 43.86], [5.36, 8.52, 43.86], [3.96, 8.52, 41.85], [2.54, 10.52, 41.85], [1.14, 10.52, 39.84], [5.36, 8.52, 39.84], [3.92, 8.54, 37.87], [2.51, 10.55, 37.8], [1.13, 10.59, 35.73], [5.4, 8.54, 35.92], [3.52, 8.5, 34.46], [2.37, 10.39, 33.64], [3.52, 12.51, 49.41], [2.36, 14.5, 50.1], [1.15, 14.5, 47.97], [5.37, 12.51, 47.85], [3.94, 12.51, 45.84], [2.51, 14.5, 45.89], [1.14, 14.5, 43.86], [5.36, 12.51, 43.86], [3.96, 12.51, 41.85], [2.54, 14.5, 41.85], [1.14, 14.5, 39.84], [5.36, 12.51, 39.84], [4.0, 12.51, 37.72], [2.51, 14.47, 37.79], [1.13, 14.42, 35.73], [5.24, 12.51, 35.52], [3.71, 12.49, 33.27], [2.39, 14.61, 33.65], [3.52, 16.5, 49.41], [2.36, 18.49, 50.1], [1.15, 18.49, 47.97], [5.37, 16.49, 47.85], [3.94, 16.5, 45.84], [2.51, 18.49, 45.89], [1.14, 18.49, 43.86], [5.36, 16.5, 43.86], [3.96, 16.5, 41.85], [2.54, 18.49, 41.85], [1.14, 18.49, 39.84], [5.36, 16.5, 39.84], [3.92, 16.47, 37.87], [2.53, 18.49, 37.81], [1.14, 18.49, 35.77], [5.4, 16.48, 35.91], [3.53, 16.52, 34.45], [2.4, 18.48, 33.64], [3.52, 0.55, 49.41], [2.36, 2.54, 50.1], [1.15, 2.54, 47.97], [5.37, 0.55, 47.85], [3.94, 0.55, 45.84], [2.51, 2.54, 45.89], [1.14, 2.54, 43.86], [5.36, 0.55, 43.86], [3.96, 0.55, 41.85], [2.54, 2.54, 41.85], [1.14, 2.54, 39.84], [5.36, 0.55, 39.84], [3.95, 0.55, 37.86], [2.55, 2.54, 37.84], [1.24, 2.54, 35.76], [5.4, 0.58, 35.85], [3.41, 0.56, 34.5], [2.43, 2.55, 33.56], [3.52, 4.54, 49.41], [2.36, 6.53, 50.1], [1.15, 6.53, 47.97], [5.37, 4.53, 47.85], [3.94, 4.54, 45.84], [2.51, 6.53, 45.89], [1.14, 6.53, 43.86], [5.36, 4.54, 43.86], [3.96, 4.54, 41.85], [2.54, 6.53, 41.85], [1.14, 6.53, 39.84], [5.36, 4.54, 39.84], [3.95, 4.54, 37.86], [2.53, 6.53, 37.81], [1.13, 6.53, 35.77], [5.4, 4.51, 35.86], [3.43, 4.53, 34.48], [2.4, 6.53, 33.65]], "largest_force_eV_per_A": 0.031}, "notes_on_the_results": {"warnings": ["K₃P's bare levels, and so the dipole, are those of its partly filled plane, and may be far from a real surface's. So may the line-up, where the crystals hardly bond.", "The joined cell has next to no gap in r²SCAN, so the offsets depend on how the states there are filled.", "The joined cell has rearranged, moving an atom of P in K₃P by 1.3 Å, and another search could end elsewhere."]}, "run_times": ["structure search with the learned potential PET-MAD and D3 (170 atoms): 232 s on 16 vCPUs (AMD EPYC).", "r²SCAN+rVV10 potentials and edges of a bulk crystal in our DFT code, 2 runs (2 to 8 atoms): 4 to 7 s each on 16 vCPUs (AMD EPYC).", "HSE06 band edges of a bulk crystal in our DFT code, 2 runs (2 to 8 atoms): 6 to 8 s each on 16 vCPUs (AMD EPYC).", "r²SCAN+rVV10 relaxation of a slab in our DFT code, 4 runs (80 to 170 atoms): 63 to 4,037 s each on 16 vCPUs (AMD EPYC, Intel Xeon).", "r²SCAN+rVV10 single point of a slab in our DFT code, 3 runs (80 to 170 atoms): 74 to 605 s each on 16 vCPUs (AMD EPYC, Intel Xeon)."]}